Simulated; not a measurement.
{"material": "Pmc2₁ AlGaN₂(100) [wurtzite (11-20)] on P-4m2 Si₃Ge(112) [diamond structure (110)]", "family": "junctions of semiconductors and insulators", "design": {"substrate": "Si3Ge", "film": "AlGaN2", "fit": 1}, "method": "One abrupt interface between two stoichiometric slabs in vacuum, at 0 K, with the film strained to the substrate. Indices are on the axes of each space group's standard setting. Each crystal was relaxed beforehand in r²SCAN+rVV10 in VASP. The learned potential PET-MAD ranked its faces and endings, and with D3 chose the arrangement, and but for magnetic metals and some other magnets set the film's thinning and inner displacements and each slab's far face, which DFT holds as they are. r²SCAN+rVV10 in our DFT code (PAW, 480 eV, dipole correction) relaxed up to 6 Å on each side of the interface, and the same atoms of each slab alone, for up to three pairs of endings. The values are those of the pair with the highest work of separation less the cost of its two cuts, which is the potential's less what the bare slabs gain in DFT. Band edges are those of the unstrained bulk crystals in HSE06, plus any spin–orbit shift from r²SCAN in VASP, lined up by the atoms' potentials in each slab's middle, and followed to the interface along any field there.", "check_against_measurements": {"summary": "The valence offsets were compared with published measurements on 103 pairs, whatever face was measured, and the conduction offsets on 40, many of them derived from measured gaps. They were 0.91 and 0.93 eV off (root mean square). Half of the valence offsets were within 0.38 eV, but 19 missed by over 1 eV, and the worst by 3.9 eV. Sorted afterwards, those with a face that is said to be made neutral by a partly filled plane, or with a warning of a field, did no better than predicting no change, and those with a gap of over 6 eV were about 1.2 eV off. The work and the dipole are unchecked. About a fifth of the library was added after this comparison: most of its magnets, ordered alloys and semimetals, every crystal of over 24 atoms, and those with Pr, Nd or a noble gas.", "properties": {"valence offset": {"bar": "missed, with a mean error in a change of 0.92 eV, against a bar of 0.35 and 1.76 for predicting no change", "least_change_taken_as_resolved": "0.95 eV"}, "conduction offset": {"bar": "missed, with a mean error in a change of 0.70 eV, against a bar of 0.35 and 1.42 for predicting no change", "least_change_taken_as_resolved": "0.95 eV"}}}, "warnings": ["Under this face, AlGaN₂'s ordered cell has planes with unlike shares of Ga and Al, where a random alloy's are alike. So its bare levels and the values belong to this ordering and ending, and needn't be the alloy's.", "Si₃Ge is a small ordered cell, which stands for a crystal whose mixed atoms are usually disordered. Its gap and band edges may differ from a random one's by a few tenths of an eV.", "AlGaN₂ is a small ordered cell, which stands for a crystal whose mixed atoms are usually disordered. Its gap and band edges may differ from a random one's by a few tenths of an eV.", "Nothing tests how far the two crystals would react in time, or whether this interface could be grown. Other faces, endings or oxygen contents can give very different values."], "caution": "Some of these results are doubtful; see the notes after them.", "substrate": {"formula": "Si3Ge", "space_group": "P-4m2", "lattice_lengths_A": [3.868, 3.868, 5.496], "face": "(112)", "cells_in_the_ending": 1, "outer_planes_before_relaxing": "Si₃Ge, Si₃Ge at 2.0 Å", "on_the_relaxed_bare_face": "each element's outermost atom lies at a depth of 0.0 Å for Ge and 0.3 Å for Si", "hse06_gap_eV": 0.82, "r2scan_rvv10_gap_without_spin_orbit_coupling_eV": 0.47, "spin_orbit_coupling_included": true, "bare_ionisation_energy_eV": 5.23, "bare_electron_affinity_eV": 4.4}, "film": {"formula": "AlGaN2", "space_group": "Pmc2_1", "lattice_lengths_A": [3.141, 5.435, 5.088], "face": "(100)", "cells_in_the_ending": 1, "outer_planes_before_relaxing": "Ga₂N₂, Al₂N₂ at 1.6 Å", "on_the_relaxed_bare_face": "each element's outermost atom lies at a depth of 0.0 Å for N, 0.2 Å for Ga and 1.5 Å for Al", "note": "The lattice lengths are the unstrained crystal's, and the bare levels the strained film's.", "hse06_gap_eV": 4.39, "r2scan_rvv10_gap_without_spin_orbit_coupling_eV": 3.55, "spin_orbit_coupling_included": true, "bare_ionisation_energy_eV": 7.03, "bare_electron_affinity_eV": 2.64}, "fit": "3 cells of AlGaN₂(100) on 2 of Si₃Ge(112), with [010] along [1-10], in 84.8 Å² and 248 atoms; the film is strained by +1.6% and +0.7% in the plane and −0.5% along its normal", "values": {"valence_offset_eV": -2.37, "conduction_offset_eV": 1.2, "work_of_separation_J_per_m2": 2.36, "shortest_distance_across_A": 1.78, "interface_dipole_eV": -0.56, "alignment": "straddling (type I), with the lower conduction edge in Si₃Ge and the higher valence edge in Si₃Ge"}, "standard_errors": {}, "definitions": {"valence_offset_eV": "The film's valence edge less the substrate's.", "conduction_offset_eV": "The film's conduction edge less the substrate's.", "work_of_separation_J_per_m2": "The energy to part the interface into two relaxed slabs, with the film still strained.", "shortest_distance_across_A": "The shortest distance between an atom of the substrate and one of the film.", "interface_dipole_eV": "How far joining raises the film's levels against the substrate's, from where a common vacuum level puts them."}, "search": ["the learned potential PET-MAD, with D3's dispersion, relaxed 32 placings of 2 pairs of endings, and has a work of separation of 2.37 J/m² for this one", "Si₃Ge ends, before relaxing and in one cell of its face, in Si₃Ge, Si₃Ge at 2.0 Å", "AlGaN₂ ends, before relaxing and in one cell of its face, in Ga₂N₂, Al₂N₂ at 1.6 Å", "Si₃Ge's indices are on its ordered cell's axes, and its (112) is the (110) face of its parent diamond structure", "AlGaN₂'s indices are on its ordered cell's axes, and its (100) is the (11-20) face of its parent wurtzite", "the far face of Si₃Ge, away from the interface, is capped with hydrogen, which the count of atoms includes"], "other_endings": ["in the same DFT with AlGaN₂ ending in Al₂N₂, Ga₂N₂ at 1.6 Å, which ranks 0.18 J/m² behind: valence offset −2.71 eV, conduction offset +0.86 eV, dipole −1.20 eV and work of separation 2.18 J/m², with a bare ionisation energy of 6.73 eV for AlGaN₂ and N–Si nearest across (its joined cell's furthest atom, of Si, moved 0.70 Å; less sure, for states deep in a bare slab's gap)"], "bonding": "shortest distance across 1.78 Å (N–Si, the film's atom first); contacts within 1.17 times their covalent radii and 0.7 Å of both atoms' shortest: N–Si 4.7 per nm² at 1.78–1.84 Å, N–Ge 1.2 per nm² at 2.00 Å, Ga–Si 3.5 per nm² at 2.31–2.43 Å, Ga–Ge 2.4 per nm² at 2.36–2.44 Å", "structure": {"cell_A": [[5.47, 0.0, 0.0], [0.0, 15.509, 0.0], [0.0, 0.0, 56.0]], "symbols": "Si Ge Si Si Si Ge Si Si Si Ge Si Si Si Ge Si Si Si Ge Si Si Si Ge Si Si Si Ge Si Si Si Ge Si Si Si Ge Si Si Si Ge Si Si Si Ge Si Si Si Ge Si Si H H H H Si Ge Si Si Si Ge Si Si Si Ge Si Si Si Ge Si Si Si Ge Si Si Si Ge Si Si Si Ge Si Si Si Ge Si Si Si Ge Si Si Si Ge Si Si Si Ge Si Si Si Ge Si Si H H H H Al Al N N Ga Ga N N Al Al N N Ga Ga N N Al Al N N Ga Ga N N Al Al N N Ga Ga N N Al Al N N Ga Ga N N Al Al N N Ga Ga N N Al Al N N Ga Ga N N Al Al N N Ga Ga N N Al Al N N Ga Ga N N Al Al N N Ga Ga N N Al Al N N Ga Ga N N Al Al N N Ga Ga N N Al Al N N Ga Ga N N Al Al N N Ga Ga N N Al Al N N Ga Ga N N Al Al N N Ga Ga N N Al Al N N Ga Ga N N Al Al N N Ga Ga N N", "substrate_atoms": 104, "positions_from_the_learned_potential_A": [[1.41, 3.8, 8.53], [2.72, 5.78, 8.55], [2.72, 1.87, 8.56], [1.35, 7.72, 8.57], [4.11, 1.85, 10.45], [0.01, 3.82, 10.46], [5.47, 7.69, 10.48], [4.1, 5.77, 10.49], [1.37, 7.66, 12.38], [2.73, 1.87, 12.4], [2.74, 5.75, 12.41], [1.37, 3.84, 12.43], [4.1, 5.72, 14.32], [0.0, 7.68, 14.34], [0.0, 3.8, 14.34], [4.1, 1.89, 14.36], [1.37, 3.79, 16.26], [2.74, 5.75, 16.28], [2.74, 1.88, 16.28], [1.37, 7.71, 16.3], [4.1, 1.86, 18.2], [0.0, 3.82, 18.22], [0.0, 7.7, 18.22], [4.1, 5.78, 18.24], [1.37, 7.69, 20.14], [2.74, 1.89, 20.16], [2.74, 5.77, 20.16], [1.37, 3.85, 20.17], [4.1, 5.76, 22.07], [0.0, 7.72, 22.09], [0.0, 3.84, 22.09], [4.1, 1.92, 22.11], [1.37, 3.83, 24.01], [2.74, 5.79, 24.03], [2.74, 1.91, 24.03], [1.37, 7.75, 24.05], [4.13, 1.88, 25.87], [5.43, 3.87, 25.89], [0.01, 7.75, 26.02], [4.1, 5.85, 26.03], [1.36, 7.66, 28.0], [2.77, 1.93, 27.79], [2.71, 5.76, 27.95], [1.41, 3.88, 27.72], [3.79, 5.3, 30.03], [0.1, 0.01, 29.53], [0.11, 3.89, 29.59], [4.32, 1.96, 29.58], [0.53, 3.8, 7.32], [3.62, 5.8, 7.31], [3.58, 1.84, 7.34], [0.48, 7.72, 7.35], [1.41, 11.55, 8.53], [2.72, 13.53, 8.55], [2.72, 9.62, 8.56], [1.35, 15.47, 8.57], [4.11, 9.61, 10.45], [0.01, 11.57, 10.46], [5.47, 15.44, 10.48], [4.1, 13.53, 10.49], [1.37, 15.42, 12.38], [2.73, 9.63, 12.4], [2.74, 13.5, 12.41], [1.37, 11.59, 12.43], [4.1, 13.48, 14.32], [0.0, 15.44, 14.34], [0.0, 11.56, 14.34], [4.1, 9.64, 14.36], [1.37, 11.55, 16.26], [2.74, 13.51, 16.28], [2.74, 9.63, 16.28], [1.37, 15.46, 16.3], [4.1, 9.62, 18.2], [0.0, 11.58, 18.22], [5.47, 15.45, 18.22], [4.1, 13.54, 18.24], [1.37, 15.44, 20.14], [2.74, 9.65, 20.16], [2.74, 13.52, 20.16], [1.37, 11.61, 20.17], [4.1, 13.51, 22.07], [0.0, 15.47, 22.09], [0.0, 11.6, 22.09], [4.1, 9.68, 22.11], [1.37, 11.58, 24.01], [2.74, 13.54, 24.03], [2.74, 9.67, 24.03], [1.37, 15.5, 24.05], [4.05, 9.64, 26.03], [0.01, 11.56, 26.02], [5.44, 15.45, 25.89], [4.1, 13.51, 26.03], [1.44, 15.46, 27.67], [2.75, 9.66, 28.11], [2.68, 13.52, 27.93], [1.27, 11.63, 28.09], [3.93, 13.95, 29.9], [0.02, 7.46, 30.03], [5.35, 11.9, 30.08], [4.2, 9.72, 30.13], [0.53, 11.55, 7.32], [3.62, 13.56, 7.31], [3.58, 9.59, 7.34], [0.48, 15.48, 7.35], [0.12, 2.35, 48.48], [4.14, 15.28, 48.48], [0.26, 4.12, 48.69], [4.0, 1.53, 48.69], [1.23, 15.16, 47.2], [3.03, 2.24, 47.2], [1.19, 1.63, 47.15], [3.07, 4.22, 47.15], [0.3, 2.25, 45.57], [3.96, 15.17, 45.56], [0.27, 4.16, 45.59], [3.99, 1.58, 45.59], [1.21, 15.17, 44.03], [3.05, 2.24, 44.03], [1.19, 1.64, 44.02], [3.07, 4.22, 44.02], [0.3, 2.25, 42.47], [3.96, 15.16, 42.47], [0.27, 4.16, 42.47], [4.0, 1.57, 42.47], [1.21, 15.18, 40.9], [3.04, 2.24, 40.9], [1.18, 1.65, 40.9], [3.07, 4.22, 40.9], [0.3, 2.25, 39.34], [3.96, 15.16, 39.34], [0.27, 4.16, 39.34], [4.0, 1.57, 39.34], [1.21, 15.18, 37.78], [3.04, 2.24, 37.78], [1.18, 1.65, 37.78], [3.07, 4.22, 37.78], [0.3, 2.25, 36.25], [3.96, 15.17, 36.21], [0.26, 4.16, 36.22], [4.0, 1.57, 36.22], [1.22, 15.19, 34.65], [3.07, 2.22, 34.65], [1.21, 1.64, 34.73], [3.08, 4.22, 34.64], [0.37, 2.27, 33.16], [4.02, 15.18, 33.04], [0.27, 4.2, 33.13], [4.09, 1.57, 33.11], [1.31, 15.34, 31.55], [3.13, 2.3, 31.54], [1.42, 1.68, 31.83], [3.11, 4.45, 31.48], [0.12, 12.69, 48.48], [4.14, 10.11, 48.48], [0.26, 14.46, 48.69], [4.0, 11.87, 48.69], [1.23, 9.99, 47.2], [3.03, 12.58, 47.2], [1.19, 11.97, 47.15], [3.07, 14.56, 47.15], [0.3, 12.59, 45.57], [3.96, 10.0, 45.56], [0.27, 14.5, 45.59], [3.99, 11.92, 45.59], [1.21, 10.0, 44.03], [3.05, 12.58, 44.03], [1.19, 11.98, 44.02], [3.07, 14.56, 44.02], [0.3, 12.59, 42.47], [3.96, 10.0, 42.47], [0.27, 14.5, 42.47], [4.0, 11.9, 42.47], [1.21, 10.01, 40.9], [3.04, 12.58, 40.9], [1.18, 11.99, 40.9], [3.07, 14.56, 40.9], [0.3, 12.59, 39.34], [3.96, 10.0, 39.34], [0.27, 14.5, 39.34], [4.0, 11.9, 39.34], [1.21, 10.01, 37.78], [3.04, 12.58, 37.78], [1.18, 11.99, 37.78], [3.07, 14.56, 37.78], [0.29, 12.59, 36.22], [3.95, 10.0, 36.23], [0.27, 14.49, 36.19], [3.99, 11.91, 36.2], [1.21, 10.01, 34.68], [3.02, 12.61, 34.69], [1.16, 11.98, 34.62], [3.09, 14.57, 34.6], [0.24, 12.59, 33.1], [3.96, 9.96, 33.14], [0.3, 14.47, 33.04], [3.95, 11.85, 33.08], [1.15, 9.84, 31.5], [2.87, 12.47, 31.65], [1.04, 11.85, 31.48], [3.11, 14.39, 31.47], [0.12, 7.52, 48.48], [4.14, 4.94, 48.48], [0.26, 9.29, 48.69], [4.0, 6.7, 48.69], [1.23, 4.83, 47.2], [3.03, 7.41, 47.2], [1.19, 6.8, 47.15], [3.07, 9.39, 47.15], [0.3, 7.42, 45.57], [3.96, 4.83, 45.56], [0.27, 9.33, 45.59], [3.99, 6.75, 45.59], [1.21, 4.83, 44.03], [3.05, 7.41, 44.03], [1.19, 6.81, 44.02], [3.07, 9.39, 44.02], [0.3, 7.42, 42.47], [3.96, 4.83, 42.47], [0.27, 9.33, 42.47], [4.0, 6.74, 42.47], [1.21, 4.84, 40.9], [3.04, 7.41, 40.9], [1.18, 6.82, 40.9], [3.07, 9.39, 40.9], [0.3, 7.42, 39.34], [3.96, 4.83, 39.34], [0.27, 9.33, 39.34], [4.0, 6.74, 39.34], [1.21, 4.84, 37.78], [3.04, 7.41, 37.78], [1.18, 6.82, 37.78], [3.07, 9.39, 37.78], [0.29, 7.42, 36.24], [3.96, 4.82, 36.22], [0.25, 9.33, 36.21], [4.0, 6.73, 36.21], [1.23, 4.83, 34.69], [3.02, 7.42, 34.7], [1.18, 6.81, 34.67], [3.06, 9.39, 34.66], [0.28, 7.4, 33.15], [3.98, 4.87, 33.12], [0.26, 9.31, 33.11], [3.98, 6.78, 33.12], [1.17, 4.76, 31.52], [3.04, 7.33, 31.53], [1.13, 6.85, 31.53], [3.09, 9.36, 31.51]], "relaxed_positions_A": [[1.41, 3.8, 8.53], [2.72, 5.78, 8.55], [2.72, 1.87, 8.56], [1.35, 7.72, 8.57], [4.11, 1.85, 10.45], [0.01, 3.82, 10.46], [5.47, 7.69, 10.48], [4.1, 5.77, 10.49], [1.37, 7.66, 12.38], [2.73, 1.87, 12.4], [2.74, 5.75, 12.41], [1.37, 3.84, 12.43], [4.1, 5.72, 14.32], [0.0, 7.68, 14.34], [0.0, 3.8, 14.34], [4.1, 1.89, 14.36], [1.37, 3.79, 16.26], [2.74, 5.75, 16.28], [2.74, 1.88, 16.28], [1.37, 7.71, 16.3], [4.1, 1.86, 18.2], [0.0, 3.82, 18.22], [0.0, 7.7, 18.22], [4.1, 5.78, 18.24], [1.37, 7.69, 20.14], [2.74, 1.89, 20.16], [2.74, 5.77, 20.16], [1.37, 3.85, 20.17], [4.1, 5.76, 22.07], [0.0, 7.72, 22.09], [0.0, 3.84, 22.09], [4.1, 1.92, 22.11], [1.37, 3.83, 24.01], [2.74, 5.79, 24.03], [2.74, 1.91, 24.03], [1.37, 7.75, 24.05], [4.1, 1.9, 25.9], [5.43, 3.85, 25.89], [-0.0, 7.75, 26.02], [4.1, 5.83, 26.03], [1.42, 7.68, 27.93], [2.77, 1.95, 27.84], [2.73, 5.74, 27.96], [1.38, 3.89, 27.75], [3.72, 5.33, 30.11], [0.12, -0.02, 29.56], [0.07, 3.94, 29.62], [4.33, 1.96, 29.63], [0.53, 3.8, 7.32], [3.62, 5.8, 7.31], [3.58, 1.84, 7.34], [0.48, 7.72, 7.35], [1.41, 11.55, 8.53], [2.72, 13.53, 8.55], [2.72, 9.62, 8.56], [1.35, 15.47, 8.57], [4.11, 9.61, 10.45], [0.01, 11.57, 10.46], [5.47, 15.44, 10.48], [4.1, 13.53, 10.49], [1.37, 15.42, 12.38], [2.73, 9.63, 12.4], [2.74, 13.5, 12.41], [1.37, 11.59, 12.43], [4.1, 13.48, 14.32], [0.0, 15.44, 14.34], [0.0, 11.56, 14.34], [4.1, 9.64, 14.36], [1.37, 11.55, 16.26], [2.74, 13.51, 16.28], [2.74, 9.63, 16.28], [1.37, 15.46, 16.3], [4.1, 9.62, 18.2], [0.0, 11.58, 18.22], [5.47, 15.45, 18.22], [4.1, 13.54, 18.24], [1.37, 15.44, 20.14], [2.74, 9.65, 20.16], [2.74, 13.52, 20.16], [1.37, 11.61, 20.17], [4.1, 13.51, 22.07], [0.0, 15.47, 22.09], [0.0, 11.6, 22.09], [4.1, 9.68, 22.11], [1.37, 11.58, 24.01], [2.74, 13.54, 24.03], [2.74, 9.67, 24.03], [1.37, 15.5, 24.05], [4.07, 9.66, 26.01], [0.0, 11.58, 26.0], [5.44, 15.47, 25.91], [4.1, 13.52, 26.02], [1.45, 15.47, 27.68], [2.74, 9.69, 28.06], [2.69, 13.51, 27.94], [1.26, 11.64, 28.05], [3.96, 13.89, 29.9], [0.45, 7.98, 30.09], [5.38, 11.79, 30.09], [4.14, 9.63, 30.08], [0.53, 11.55, 7.32], [3.62, 13.56, 7.31], [3.58, 9.59, 7.34], [0.48, 15.48, 7.35], [0.16, 2.32, 48.53], [4.18, 15.24, 48.53], [0.3, 4.08, 48.74], [4.04, 1.5, 48.74], [1.27, 15.13, 47.25], [3.07, 2.21, 47.25], [1.23, 1.6, 47.2], [3.11, 4.18, 47.2], [0.34, 2.22, 45.61], [4.01, 15.14, 45.61], [0.31, 4.13, 45.64], [4.03, 1.54, 45.64], [1.25, 15.14, 44.07], [3.09, 2.21, 44.07], [1.23, 1.61, 44.07], [3.11, 4.19, 44.07], [0.34, 2.22, 42.51], [4.0, 15.13, 42.51], [0.31, 4.13, 42.51], [4.04, 1.53, 42.51], [1.25, 15.14, 40.95], [3.08, 2.21, 40.95], [1.22, 1.62, 40.95], [3.11, 4.19, 40.95], [0.34, 2.22, 39.39], [4.0, 15.13, 39.39], [0.31, 4.13, 39.39], [4.04, 1.53, 39.39], [1.25, 15.14, 37.82], [3.08, 2.21, 37.82], [1.22, 1.62, 37.82], [3.11, 4.19, 37.82], [0.33, 2.21, 36.28], [4.0, 15.14, 36.24], [0.29, 4.13, 36.27], [4.04, 1.53, 36.27], [1.25, 15.16, 34.67], [3.09, 2.19, 34.68], [1.24, 1.61, 34.78], [3.1, 4.18, 34.69], [0.38, 2.24, 33.19], [4.06, 15.15, 33.06], [0.28, 4.16, 33.17], [4.11, 1.53, 33.16], [1.33, 15.3, 31.57], [3.13, 2.29, 31.58], [1.44, 1.63, 31.88], [3.08, 4.37, 31.55], [0.16, 12.66, 48.53], [4.18, 10.07, 48.53], [0.3, 14.42, 48.74], [4.04, 11.84, 48.74], [1.27, 9.96, 47.25], [3.07, 12.55, 47.25], [1.23, 11.94, 47.2], [3.11, 14.52, 47.2], [0.34, 12.56, 45.61], [4.01, 9.97, 45.61], [0.31, 14.47, 45.64], [4.03, 11.88, 45.64], [1.25, 9.97, 44.07], [3.09, 12.55, 44.07], [1.23, 11.95, 44.07], [3.11, 14.53, 44.07], [0.34, 12.56, 42.51], [4.0, 9.96, 42.51], [0.31, 14.47, 42.51], [4.04, 11.87, 42.51], [1.25, 9.97, 40.95], [3.08, 12.55, 40.95], [1.22, 11.95, 40.95], [3.11, 14.52, 40.95], [0.34, 12.56, 39.39], [4.0, 9.96, 39.39], [0.31, 14.47, 39.39], [4.04, 11.87, 39.39], [1.25, 9.97, 37.82], [3.08, 12.55, 37.82], [1.22, 11.95, 37.82], [3.11, 14.52, 37.82], [0.33, 12.56, 36.25], [4.0, 9.96, 36.27], [0.31, 14.46, 36.24], [4.03, 11.87, 36.25], [1.28, 9.97, 34.72], [3.06, 12.57, 34.72], [1.2, 11.94, 34.66], [3.13, 14.53, 34.64], [0.28, 12.53, 33.12], [4.06, 9.9, 33.17], [0.34, 14.41, 33.08], [3.98, 11.81, 33.12], [1.33, 9.75, 31.53], [2.89, 12.45, 31.71], [1.09, 11.77, 31.5], [3.15, 14.34, 31.48], [0.16, 7.49, 48.53], [4.18, 4.9, 48.53], [0.3, 9.25, 48.74], [4.04, 6.67, 48.74], [1.27, 4.79, 47.25], [3.07, 7.38, 47.25], [1.23, 6.77, 47.2], [3.11, 9.35, 47.2], [0.34, 7.39, 45.61], [4.01, 4.8, 45.61], [0.31, 9.3, 45.64], [4.03, 6.71, 45.64], [1.25, 4.8, 44.07], [3.09, 7.38, 44.07], [1.23, 6.78, 44.07], [3.11, 9.36, 44.07], [0.34, 7.39, 42.51], [4.0, 4.79, 42.51], [0.31, 9.3, 42.51], [4.04, 6.7, 42.51], [1.25, 4.8, 40.95], [3.08, 7.38, 40.95], [1.22, 6.78, 40.95], [3.11, 9.35, 40.95], [0.34, 7.39, 39.39], [4.0, 4.79, 39.39], [0.31, 9.3, 39.39], [4.04, 6.7, 39.39], [1.25, 4.8, 37.82], [3.08, 7.38, 37.82], [1.22, 6.78, 37.82], [3.11, 9.35, 37.82], [0.33, 7.38, 36.27], [3.99, 4.79, 36.26], [0.31, 9.29, 36.26], [4.03, 6.7, 36.27], [1.25, 4.8, 34.71], [3.07, 7.38, 34.73], [1.23, 6.78, 34.72], [3.13, 9.36, 34.71], [0.33, 7.37, 33.18], [3.99, 4.83, 33.16], [0.36, 9.27, 33.17], [4.03, 6.74, 33.19], [1.15, 4.77, 31.54], [3.14, 7.23, 31.52], [1.16, 6.83, 31.57], [3.25, 9.29, 31.58]], "largest_force_eV_per_A": 0.037}, "notes_on_the_results": {"warnings": ["Alone, the slab of Si₃Ge has states deep in its gap, as a face that isn't fully reconstructed does. Its bare levels, the dipole and the work may therefore be far from a real surface's, and so may the line-up where the crystals hardly bond."]}, "run_times": ["structure search with the learned potential PET-MAD and D3 (248 atoms): 602 s on 16 vCPUs (AMD EPYC).", "r²SCAN+rVV10 potentials and edges of a bulk crystal in our DFT code, 2 runs (4 to 8 atoms): 4 to 5 s each on 16 vCPUs (AMD EPYC).", "HSE06 band edges of a bulk crystal in our DFT code, 2 runs (4 to 8 atoms): 7 s each on 16 vCPUs (AMD EPYC).", "r²SCAN+rVV10 relaxation of a slab in our DFT code, 5 runs (104 to 248 atoms): 236 to 2,710 s each on 16 vCPUs (AMD EPYC, Intel Xeon).", "r²SCAN+rVV10 single point of a slab in our DFT code, 5 runs (104 to 248 atoms): 37 to 323 s each on 16 vCPUs (AMD EPYC)."]}